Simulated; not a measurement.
{"property": "how strain changes a point defect's energies", "host": "crystalline InGaZnO4 with Ga and Zn ordered", "formula": "InGaZnO4", "defect": "W on a site of In paired with an interstitial O", "symbol": "W_In–O_i", "method": "Plane-wave PAW DFT, in a supercell of 168 sites with one k-point away from Γ, Gaussian smearing of 0.01 eV and no symmetry, at 0 K and without vibrations, dispersion or spin–orbit coupling. Each charge starts from its own lowest site, structure and spin, which a search of many sites, rebonded shapes and random moves had found in r²SCAN and HSE06, without strain and with an older build. HSE06 relaxed the atoms to 0.005 eV/Å without strain, and to 0.01 at each strain of the series. DD-r²SCAN and r²SCAN each moved the atoms again, without strain. Each method has its own lattice and elastic constants, and its cutoff's middle is 510 eV in HSE06, 570 eV in DD-r²SCAN and 570 eV in r²SCAN. DD-r²SCAN is a dielectric-dependent global hybrid on r²SCAN, whose 24.7% of exact exchange is the inverse of r²SCAN's optical permittivity. Each relaxed cell was searched for lower electronic states. A strained one starts from the unstrained structure and magnetic order, so another form may come lower under strain. Dipoles come from the stress less the perfect supercell's, averaged over the defect's own symmetry. Charged formation energies have Kumagai and Oba's correction, with r²SCAN's static permittivity and its slope in the strain. Their dipoles take the band edge's own slope, in place of the program's estimated offset.", "known_error": "Against measurements, and as a share of their mean size, HSE06 missed the volumes of 12 dopants in Si, Ge, GaAs and diamond by 20% on average, the pressure shifts of 16 levels in Si, Ge, GaAs and InP by 19%, and the traceless dipoles of 6 defects in Si and diamond by 26%, with every clear sign right. Most of those levels' shifts are largely the band's own. No other host was checked, and so no oxide or nitride.", "definitions": "Strain and stress are positive in tension. The conventional cell's a lies along x and its b in the plane of x and y, and tensors are listed as xx, yy, zz, yz, xz and xy. The elastic dipole is minus the formation energy's slope in the strain, with the atoms' chemical potentials fixed. The relaxation volume is that energy's slope in the pressure, where 1 Å³ is 6.24 meV/GPa. It's the crystal's change of volume at a fixed number of sites. An atom's listed neighbours are only its nearest, and may leave out bonds that are over about a tenth longer. A charged defect's values depend on where its electrons go, and have the Fermi level tied to the valence band's top unless they name the conduction band. Where a strain splits either edge, dipoles and slopes take its mean, while the series takes the highest valence state and the lowest conduction one. Under biaxial strain the crystal is a film on the named plane with a free face, and under uniaxial stress a bar along the named direction with free sides, both by linear elasticity. The values hold only for the printed form and its copies under the host's symmetry. Any form on an unlike site or along an unlike bond wasn't strained, though it can lie close in energy and have slopes of the other sign.", "notes": ["By the search it can also take the charge 0, at which it wasn't strained."], "host_crystal": {"space_group": "P2/m", "a_b_c_Å": {"HSE06": [5.751, 3.292, 8.862], "DD-r²SCAN": [5.718, 3.272, 8.774], "r²SCAN": [5.758, 3.296, 8.828]}, "β_in_HSE06_degrees": 103.1, "volume_per_atom_Å3": {"HSE06": 11.67, "DD-r²SCAN": 11.42, "r²SCAN": 11.65}, "bulk_modulus_GPa": {"HSE06": 171, "DD-r²SCAN": 189, "r²SCAN": 176}, "elastic_constants_in_HSE06_GPa": {"C11": 278, "C12": 146, "C13": 133, "C15": 8, "C22": 283, "C23": 132, "C25": -10, "C33": 206, "C35": 2, "C44": 73, "C46": -11, "C55": 71, "C66": 66}, "band_gap_eV": {"HSE06": 3.03, "DD-r²SCAN": 4.2, "r²SCAN": 1.79}, "gap_under_pressure_meV_per_GPa": {"HSE06": 23.1, "DD-r²SCAN": 23.0, "r²SCAN": 19.7}, "dipole_to_add_per_unit_charge_for_the_conduction_band_in_HSE06_eV": [6.1, 8.3, 1.0, 0.0, 0.0, 0.0]}, "states": [{"charge": 3, "net_spin_μB": 0, "structure_in_HSE06": {"point_group_within_0.1_Å": "1", "in_words": "One W has 7 O at 1.85 to 2.23 Å, and lies 0.48 Å from a site of In, which in the perfect crystal has 6 neighbours at a mean 2.19 Å. One O lies between the sites, with 1 O at 1.40 Å and 1 W at 1.99 Å. The host's other largest moves are O by 0.68 Å, O by 0.46 Å and O by 0.42 Å.", "nearest_atoms_Å": ["O 0.55 0.00 -0.83", "W -0.55 0.00 0.83", "O 1.94 -0.01 -0.64", "O 0.50 1.45 1.30", "O 0.50 -1.47 1.30", "O -2.34 -0.01 1.41", "O -1.40 1.41 -0.47", "O -1.40 -1.47 -0.47", "O -0.56 -0.01 3.06", "O -0.37 3.25 -2.61"]}, "Bader_charges_and_volumes_in_HSE06": "W +3.18 e and 8.7 Å³; O -0.61 e and 10.0 Å³; the perfect host's Ga +1.99 e and 8.0 Å³; the perfect host's In +1.98 e and 11.6 Å³; the perfect host's O -1.33 e and 13.1 Å³; the perfect host's Zn +1.35 e and 9.8 Å³", "elastic_dipole_eV": {"HSE06": [12.9, -0.3, 27.8, 0.0, 4.0, -0.1], "DD-r²SCAN": [13.3, -0.5, 27.4, 0.0, 4.9, -0.1], "r²SCAN": [13.5, 0.9, 28.3, 0.1, 3.7, -0.1]}, "relaxation_volume_Å3": {"HSE06": 16.4, "DD-r²SCAN": 14.2, "r²SCAN": 15.6}, "relaxation_volume_with_the_Fermi_level_at_the_conduction_band_Å3": {"HSE06": 27.5, "DD-r²SCAN": 25.3, "r²SCAN": 25.1}, "slopes_of_the_formation_energy": {"meV_per_%_of_biaxial_strain": {"(0 0 1)": {"HSE06": 230, "DD-r²SCAN": 205, "r²SCAN": 201}}, "meV_per_%_of_strain_under_uniaxial_stress": {"[1 0 0]": {"HSE06": 0, "DD-r²SCAN": -17, "r²SCAN": -11}}}}, {"charge": 1, "net_spin_μB": 0, "structure_in_HSE06": {"point_group_within_0.1_Å": "m", "in_words": "One W has 7 O at 1.79 to 2.19 Å, and lies 0.16 Å from a site of In, which in the perfect crystal has 6 neighbours at a mean 2.19 Å. One O lies between the sites, with 1 W at 1.98 Å, 2 In at 2.06 Å and 4 O at 2.29 to 2.37 Å. The host's other largest moves are O by 0.85 Å, O by 0.62 Å, O by 0.61 Å and O by 0.50 Å.", "nearest_atoms_Å": ["W 0.92 0.00 0.36", "O -0.92 0.00 -0.35", "O -0.07 0.01 1.85", "O 0.68 -1.61 -0.64", "O 0.68 1.60 -0.65", "In -2.02 1.66 0.19", "In -2.03 -1.65 0.16", "O 2.03 -1.45 1.41", "O 2.04 1.46 1.42", "O 2.87 -0.01 -0.64", "O -3.25 0.02 -0.81"]}, "Bader_charges_and_volumes_in_HSE06": "W +3.19 e and 8.5 Å³; O -1.16 e and 10.2 Å³", "elastic_dipole_eV": {"HSE06": [12.5, -0.3, 14.3, 0.0, 4.3, 0.0], "DD-r²SCAN": [12.0, -0.5, 13.7, 0.0, 4.3, 0.0], "r²SCAN": [11.3, -0.3, 13.0, 0.0, 3.8, 0.0]}, "relaxation_volume_Å3": {"HSE06": 9.7, "DD-r²SCAN": 8.2, "r²SCAN": 8.2}, "relaxation_volume_with_the_Fermi_level_at_the_conduction_band_Å3": {"HSE06": 13.4, "DD-r²SCAN": 11.9, "r²SCAN": 11.4}, "slopes_of_the_formation_energy": {"meV_per_%_of_biaxial_strain": {"(0 0 1)": {"HSE06": 59, "DD-r²SCAN": 51, "r²SCAN": 47}}, "meV_per_%_of_strain_under_uniaxial_stress": {"[1 0 0]": {"HSE06": -56, "DD-r²SCAN": -60, "r²SCAN": -55}}}}], "levels": [{"transition": "(+3/+1)", "above_the_valence_band_eV": {"HSE06": 1.48, "DD-r²SCAN": 1.94, "r²SCAN": 0.46}, "growth_of_its_distance_from_the_valence_band_meV_per_GPa": {"HSE06": -21, "DD-r²SCAN": -19, "r²SCAN": -23}, "growth_of_its_distance_from_the_conduction_band_meV_per_GPa": {"HSE06": 44, "DD-r²SCAN": 42, "r²SCAN": 43}}], "agreement_of_the_methods": "Each of the defect's volumes and slopes has 3 methods. Of the 10 that aren't close to zero, they agree on every sign, and their range is a median 14% of the largest size. They agree on the order of the charges' volumes.", "series_in_HSE06": {"hydrostatic_pressure": {"volume_change_%": [-1.5, 0.0, 1.5], "pressure_GPa": [2.68, 0.0, -2.45], "band_gap_eV": [3.092, 3.032, 2.974], "charge_+3": {"change_in_formation_energy_meV": [259, 0, -264], "the_same_at_the_conduction_band_meV": [437, 0, -439], "mean_distance_from_W_to_its_4_nearest_O_Å": [1.905, 1.901, 1.896], "mean_distance_from_O_to_its_1_nearest_O_Å": [1.403, 1.402, 1.402]}, "charge_+1": {"change_in_formation_energy_meV": [149, 0, -162], "the_same_at_the_conduction_band_meV": [208, 0, -221], "mean_distance_from_W_to_its_4_nearest_O_Å": [1.895, 1.896, 1.897], "mean_distance_from_O_to_its_1_nearest_W_Å": [1.976, 1.98, 1.984]}, "(+3/+1)_above_the_valence_band_eV": [1.426, 1.531]}, "biaxial_strain_on_(0 0 1)": {"strain_%": [-2.0, -1.0, 0.0, 1.0, 2.0], "stress_GPa": [-5.47, -2.64, 0.0, 2.47, 4.77], "volume_change_per_unit_strain": 0.71, "band_gap_eV": [3.303, 3.166, 3.032, 2.904, 2.783], "rise_of_the_valence_top_beyond_its_mean_slope_meV": [0, 0, 0, -1, -5], "charge_+3": {"change_in_formation_energy_meV": [-477, -237, 0, 229, 437], "the_same_at_the_conduction_band_meV": [335, 163, 0, -157, -312], "mean_distance_from_W_to_its_4_nearest_O_Å": [1.884, 1.892, 1.901, 1.91, 1.921], "mean_distance_from_O_to_its_1_nearest_O_Å": [1.398, 1.402, 1.404, 1.407]}, "charge_+1": {"change_in_formation_energy_meV": [-83, -52, 0, 66, 140], "the_same_at_the_conduction_band_meV": [187, 82, 0, -62, -109], "mean_distance_from_W_to_its_4_nearest_O_Å": [1.896, 1.896, 1.896, 1.897, 1.898], "mean_distance_from_O_to_its_1_nearest_W_Å": [1.958, 1.968, 1.98, 1.993, 2.007]}}, "uniaxial_stress_along_[1 0 0]": {"strain_%": [-1.0, 0.0, 1.0], "stress_GPa": [-1.73, 0.0, 1.7], "volume_change_per_unit_strain": 0.24, "band_gap_eV": [3.063, 3.032, 3.002], "charge_+3": {"change_in_formation_energy_meV": [-2, 0, 3], "the_same_at_the_conduction_band_meV": [89, 0, -89], "mean_distance_from_W_to_its_4_nearest_O_Å": [1.896, 1.901, 1.905], "mean_distance_from_O_to_its_1_nearest_O_Å": [1.401, 1.402, 1.403]}, "charge_+1": {"change_in_formation_energy_meV": [56, 0, -56], "the_same_at_the_conduction_band_meV": [86, 0, -86], "mean_distance_from_W_to_its_4_nearest_O_Å": [1.899, 1.896, 1.895], "mean_distance_from_O_to_its_1_nearest_W_Å": [1.967, 1.98, 1.993]}}}, "run_times": ["HSE06 relaxation and search for lower states of the perfect supercell, in the DFT code (168 atoms): 39 s on one H100.", "HSE06 relaxation and search for lower states, in the DFT code, 2 runs (169 atoms): 33 to 41 s each on one H200.", "HSE06 relaxations and searches for lower states under strain of the perfect supercell, in the DFT code, 3 runs (168 atoms): 62 to 110 s each on one H200.", "HSE06 relaxations and searches for lower states under strain, in the DFT code, 2 runs (169 atoms): 224 to 275 s each on one H200.", "DD-r²SCAN relaxation and search for lower states of the perfect supercell, in the DFT code (168 atoms): 48 s on one H200.", "DD-r²SCAN relaxation and search for lower states, in the DFT code, 2 runs (169 atoms): 56 to 58 s each on one H200.", "r²SCAN relaxation and search for lower states of the perfect supercell, in the DFT code (168 atoms): 88 s on 16 vCPUs (AMD EPYC).", "r²SCAN relaxation and search for lower states, in the DFT code, 2 runs (169 atoms): 188 to 208 s each on 16 vCPUs (AMD EPYC)."]}